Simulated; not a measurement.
{"series": "added HX (11.4 per nm², or 3 for each (1×1) cell of the unreconstructed face), on a rearranged form of bare monoclinic HfO₂(001)", "what_changes": "the halogen X", "about": "These values are gathered from the members' own records, and the series may have further members that aren't given here. A pair of members is compared in the methods that have both. The methods disagree on it if two put it in opposite orders, each by more than any stated margin, and it's otherwise too close to tell if one is within that margin. Signs are counted likewise. A percentage is null where the mean size is within the margin. Agreement between methods doesn't show that they're right.", "quantities": [{"quantity": "the mean energy of HX(g) → HX(surface, split or whole), in eV", "methods_and_checks": ["r²SCAN+rVV10, on the lowest structures that a search on learned potentials and DFT's relaxations found. A mean or a change counts from the starting surface. RPBE, rev-vdW-DF2 and HSE06 are single points on the r²SCAN+rVV10 structures and lattice, and of those only rev-vdW-DF2 has dispersion. The cell keeps the untreated lattice, so a modified layer can be strained. Energies have no zero-point, thermal or spin–orbit terms, and none is a barrier. These values haven't been checked against measurements. The starting surface is a rearranged form, which a search with nothing added found below the surface as it was first made."], "members": [{"member": "F", "note": "Back bonds broken in the cell: 4. Added atoms that lie beneath a neighbour, other than H on N, O or a halogen: 0. Still whole: 0 of the 12 HF. Formed, and still on the surface: 4 H₂O (4 bonded to an atom of the surface).", "r²SCAN+rVV10": -1.85, "RPBE": -1.02, "rev-vdW-DF2": -1.58, "HSE06": -1.49}, {"member": "Cl", "note": "Back bonds broken in the cell: 10. Added atoms that lie beneath a neighbour, other than H on N, O or a halogen: 3. Atoms other than H, N, O, S and halogens that lie over 1.2 Å from the starting places that they best match: 2 Hf (up to 4.8 Å; 2 lifted by over 1.5 Å, and at most 3.9). Still whole: 0 of the 12 HCl. New bonds among the surface's own atoms: 3 Hf–O. Formed, and still on the surface: 2 H₂O (2 bonded to an atom of the surface).", "r²SCAN+rVV10": -1.32, "RPBE": -0.66, "rev-vdW-DF2": -1.15, "HSE06": -1.05}, {"member": "Br", "note": "Back bonds broken in the cell: 10. Added atoms that lie beneath a neighbour, other than H on N, O or a halogen: 3. Atoms other than H, N, O, S and halogens that lie over 1.2 Å from the starting places that they best match: 2 Hf (up to 5.0 Å; 2 lifted by over 1.5 Å, and at most 4.2). Still whole: 0 of the 12 HBr. New bonds among the surface's own atoms: 3 Hf–O. Formed, and still on the surface: 2 H₂O (2 bonded to an atom of the surface).", "r²SCAN+rVV10": -1.27, "RPBE": -0.54, "rev-vdW-DF2": -1.08, "HSE06": -0.98}], "agreement": {"margin": 0.03, "all methods": {"on_each_member's_sign": {"agree": 3, "disagree": 0}, "on_each_pair's_order": {"agree": 3, "disagree": 0}}, "RPBE against r²SCAN+rVV10": {"on_each_member's_sign": {"agree": 3, "disagree": 0}, "on_each_pair's_order": {"agree": 3, "disagree": 0}, "mean_difference": 0.74, "mean_absolute_difference_as_percent_of_the_mean_size": 50.0, "mean_absolute_difference_in_changes_between_members_as_percent_of_their_mean_size": 29.3}, "rev-vdW-DF2 against r²SCAN+rVV10": {"on_each_member's_sign": {"agree": 3, "disagree": 0}, "on_each_pair's_order": {"agree": 3, "disagree": 0}, "mean_difference": 0.21, "mean_absolute_difference_as_percent_of_the_mean_size": 14.2, "mean_absolute_difference_in_changes_between_members_as_percent_of_their_mean_size": 17.2}, "HSE06 against r²SCAN+rVV10": {"on_each_member's_sign": {"agree": 3, "disagree": 0}, "on_each_pair's_order": {"agree": 3, "disagree": 0}, "mean_difference": 0.307, "mean_absolute_difference_as_percent_of_the_mean_size": 20.7, "mean_absolute_difference_in_changes_between_members_as_percent_of_their_mean_size": 15.5}}}, {"quantity": "the rise of the vacuum level over the slab's inside, in eV", "methods_and_checks": ["r²SCAN+rVV10, on the lowest structures that a search on learned potentials and DFT's relaxations found. A mean or a change counts from the starting surface. RPBE, rev-vdW-DF2 and HSE06 are single points on the r²SCAN+rVV10 structures and lattice, and of those only rev-vdW-DF2 has dispersion. The cell keeps the untreated lattice, so a modified layer can be strained. Energies have no zero-point, thermal or spin–orbit terms, and none is a barrier. These values haven't been checked against measurements. The starting surface is a rearranged form, which a search with nothing added found below the surface as it was first made. A rebuilt layer's shift of levels depends on the structure that its search ended in, which all the methods share. In 76 such layers a second search moved it by a mean 22% (0.24 eV) in r²SCAN+rVV10, and by up to 2 eV, with a change of sign. It moved 78 plain overlayers' shifts by a mean 4%, and seven of those by 0.05 to 0.5 eV."], "members": [{"member": "F", "r²SCAN+rVV10": -1.06, "RPBE": -0.98, "rev-vdW-DF2": -1.05, "HSE06": -1.04}, {"member": "Cl", "r²SCAN+rVV10": 0.3, "RPBE": 0.39, "rev-vdW-DF2": 0.25, "HSE06": 0.31}, {"member": "Br", "r²SCAN+rVV10": 0.38, "RPBE": 0.43, "rev-vdW-DF2": 0.28, "HSE06": 0.39}], "agreement": {"margin": 0.03, "all methods": {"on_each_member's_sign": {"agree": 3, "disagree": 0}, "on_each_pair's_order": {"agree": 2, "disagree": 0, "too_close_to_tell": 1}}, "RPBE against r²SCAN+rVV10": {"on_each_member's_sign": {"agree": 3, "disagree": 0}, "on_each_pair's_order": {"agree": 3, "disagree": 0}, "mean_difference": 0.0733, "mean_absolute_difference_as_percent_of_the_mean_size": 12.6, "mean_absolute_difference_in_changes_between_members_as_percent_of_their_mean_size": 2.8}, "rev-vdW-DF2 against r²SCAN+rVV10": {"on_each_member's_sign": {"agree": 3, "disagree": 0}, "on_each_pair's_order": {"agree": 2, "disagree": 0, "too_close_to_tell": 1}, "mean_difference": -0.0467, "mean_absolute_difference_as_percent_of_the_mean_size": 9.2, "mean_absolute_difference_in_changes_between_members_as_percent_of_their_mean_size": 7.6}, "HSE06 against r²SCAN+rVV10": {"on_each_member's_sign": {"agree": 3, "disagree": 0}, "on_each_pair's_order": {"agree": 3, "disagree": 0}, "mean_difference": 0.0133, "mean_absolute_difference_as_percent_of_the_mean_size": 2.3, "mean_absolute_difference_in_changes_between_members_as_percent_of_their_mean_size": 0.7}}}, {"quantity": "the energy to take off HfX₄(g), in eV", "methods_and_checks": ["r²SCAN+rVV10. Each value is one local removal from the lowest structure that a search found, with ligands from within 5 Å. What stays behind was only relaxed, so a value is an upper bound, and can jump by several eV between members with the atom that was within reach and how well its hole heals. All the methods share those structures, so their agreement doesn't make such a jump a trend in etching. None has been checked against a measurement. RPBE, rev-vdW-DF2 and HSE06 are single points on the r²SCAN+rVV10 structures and lattice, and of those only rev-vdW-DF2 has dispersion. The cell keeps the untreated lattice, so a modified layer can be strained. Energies have no zero-point, thermal or spin–orbit terms, and none is a barrier."], "members": [{"member": "F", "note": "Bonds cut: 6 Hf–O and 5 Hf–F. It had 2 of its 4 ligands, and took 2 from other atoms.", "r²SCAN+rVV10": 4.86, "RPBE": 1.11, "rev-vdW-DF2": 3.74, "HSE06": 3.18}, {"member": "Cl", "note": "Bonds cut: 1 Hf–O and 2 Hf–Cl. It had 4 of its 4 ligands already.", "r²SCAN+rVV10": 2.41, "RPBE": 0.36, "rev-vdW-DF2": 2.05, "HSE06": 1.32}, {"member": "Br", "note": "Bonds cut: 1 Hf–O and 2 Hf–Br. It had 4 of its 4 ligands already.", "r²SCAN+rVV10": 2.5, "RPBE": 0.26, "rev-vdW-DF2": 2.13, "HSE06": 1.29}], "agreement": {"margin": 0.03, "all methods": {"on_each_member's_sign": {"agree": 3, "disagree": 0}, "on_each_pair's_order": {"agree": 2, "disagree": 1}}, "RPBE against r²SCAN+rVV10": {"on_each_member's_sign": {"agree": 3, "disagree": 0}, "on_each_pair's_order": {"agree": 2, "disagree": 1}, "mean_difference": -2.68, "mean_absolute_difference_as_percent_of_the_mean_size": 82.3, "mean_absolute_difference_in_changes_between_members_as_percent_of_their_mean_size": 69.4}, "rev-vdW-DF2 against r²SCAN+rVV10": {"on_each_member's_sign": {"agree": 3, "disagree": 0}, "on_each_pair's_order": {"agree": 3, "disagree": 0}, "mean_difference": -0.617, "mean_absolute_difference_as_percent_of_the_mean_size": 18.9, "mean_absolute_difference_in_changes_between_members_as_percent_of_their_mean_size": 31.0}, "HSE06 against r²SCAN+rVV10": {"on_each_member's_sign": {"agree": 3, "disagree": 0}, "on_each_pair's_order": {"agree": 2, "disagree": 0, "too_close_to_tell": 1}, "mean_difference": -1.33, "mean_absolute_difference_as_percent_of_the_mean_size": 40.7, "mean_absolute_difference_in_changes_between_members_as_percent_of_their_mean_size": 24.1}}}, {"quantity": "the energy to take off H₂O(g), in eV", "methods_and_checks": ["r²SCAN+rVV10. Each value is one local removal from the lowest structure that a search found, with ligands from within 5 Å. What stays behind was only relaxed, so a value is an upper bound, and can jump by several eV between members with the atom that was within reach and how well its hole heals. All the methods share those structures, so their agreement doesn't make such a jump a trend in etching. None has been checked against a measurement. RPBE, rev-vdW-DF2 and HSE06 are single points on the r²SCAN+rVV10 structures and lattice, and of those only rev-vdW-DF2 has dispersion. The cell keeps the untreated lattice, so a modified layer can be strained. Energies have no zero-point, thermal or spin–orbit terms, and none is a barrier."], "members": [{"member": "F", "note": "Bonds cut: 1 Hf–O. It had 2 of its 2 ligands already.", "r²SCAN+rVV10": 1.02, "RPBE": 0.12, "rev-vdW-DF2": 0.82, "HSE06": 0.57}, {"member": "Cl", "note": "Bonds cut: 1 Hf–O. It had 2 of its 2 ligands already.", "r²SCAN+rVV10": 1.0, "RPBE": 0.78, "rev-vdW-DF2": 0.92, "HSE06": 0.89}, {"member": "Br", "note": "Bonds cut: 1 Hf–O. It had 2 of its 2 ligands already.", "r²SCAN+rVV10": 1.21, "RPBE": 0.32, "rev-vdW-DF2": 1.0, "HSE06": 0.85}], "agreement": {"margin": 0.03, "all methods": {"on_each_member's_sign": {"agree": 3, "disagree": 0}, "on_each_pair's_order": {"agree": 1, "disagree": 1, "too_close_to_tell": 1}}, "RPBE against r²SCAN+rVV10": {"on_each_member's_sign": {"agree": 3, "disagree": 0}, "on_each_pair's_order": {"agree": 1, "disagree": 1, "too_close_to_tell": 1}, "mean_difference": -0.67, "mean_absolute_difference_as_percent_of_the_mean_size": 62.2, "mean_absolute_difference_in_changes_between_members_as_percent_of_their_mean_size": 323.8}, "rev-vdW-DF2 against r²SCAN+rVV10": {"on_each_member's_sign": {"agree": 3, "disagree": 0}, "on_each_pair's_order": {"agree": 2, "disagree": 0, "too_close_to_tell": 1}, "mean_difference": -0.163, "mean_absolute_difference_as_percent_of_the_mean_size": 15.2, "mean_absolute_difference_in_changes_between_members_as_percent_of_their_mean_size": 61.9}, "HSE06 against r²SCAN+rVV10": {"on_each_member's_sign": {"agree": 3, "disagree": 0}, "on_each_pair's_order": {"agree": 1, "disagree": 1, "too_close_to_tell": 1}, "mean_difference": -0.307, "mean_absolute_difference_as_percent_of_the_mean_size": 28.5, "mean_absolute_difference_in_changes_between_members_as_percent_of_their_mean_size": 161.9}}}]}